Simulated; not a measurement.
{"series": "Solutes and the host's own atoms diffusing along the Σ9 (221)[1-10] symmetric tilt boundary of Mo (bcc)", "what_changes": "the moving element", "about": "These values are gathered from the members' own records, and the series may have further members that aren't given here. A pair of members is compared in the methods that have both. The methods disagree on it if two put it in opposite orders, each by more than any stated margin, and it's otherwise too close to tell if one is within that margin. Signs are counted likewise. A percentage is null where the mean size is within the margin. Agreement between methods doesn't show that they're right.", "quantities": [{"quantity": "activation energy in the easiest direction, in eV", "methods_and_checks": ["r²SCAN forms and saddles in the DFT code, from a learned potential's search, with the other methods as single points on those structures, scaled to their own lattices. They're at 0 K, with one defect in a small periodic cell. Each activation energy counts from the lowest state in its own cell, so a boundary that binds the mover can have a higher one than the crystal and still carry more. H, B, C, N and O were made to travel only as interstitials. This sort missed its lab check, of activation energies in metals. Differences between guests in one metal were off by 0.41 eV, or 148% of their measured size. Differences between metals' self-diffusion were off by 0.50 eV, or 54% of their measured size. Most guests' measurements are of the triple product, which includes segregation, and were compared with the route's top over the guest in the perfect crystal. The median of three of our higher-energy boundaries stood for a polycrystal. Each was taken in its easiest direction, though a real polycrystal needs the harder ones too."], "members": [{"member": "H", "r²SCAN": 0.51, "PBEsol": 0.54, "RPBE": 0.5}, {"member": "B", "r²SCAN": 1.53, "PBEsol": 1.5, "RPBE": 1.38}, {"member": "C", "r²SCAN": 1.37, "PBEsol": 1.48, "RPBE": 1.32}, {"member": "N", "r²SCAN": 1.24, "PBEsol": 1.29, "RPBE": 1.14}, {"member": "O", "r²SCAN": 1.39, "PBEsol": 1.47, "RPBE": 1.32}, {"member": "F", "r²SCAN": 1.45, "PBEsol": 1.54, "RPBE": 1.42}, {"member": "Al", "r²SCAN": 1.96, "PBEsol": 1.81, "RPBE": 1.74}, {"member": "Si", "note": "For Si as an interstitial, or on a site beside an interstitial Mo atom, at the boundary: its highest hop along [1-10] moves 4 atoms at once, by 7.7 Å in all, in a cell only 9.5 Å wide, so its barrier may depend on that width.", "r²SCAN": 2.13, "PBEsol": 2.03, "RPBE": 1.88}, {"member": "P", "note": "For P in place of Mo, with one Mo vacancy, at the boundary: at its highest point in either direction the two sides have sheared by 0.5 Å, which one defect couldn't do to a wide boundary, so that barrier may depend on the cell's width. For P as an interstitial, or on a site beside an interstitial Mo atom, at the boundary: its highest hop along [1-10] moves 5 atoms at once, by 7.5 Å in all, in a cell only 9.5 Å wide, so its barrier may depend on that width.", "r²SCAN": 1.83, "PBEsol": 1.74, "RPBE": 1.6}, {"member": "S", "r²SCAN": 1.81, "PBEsol": 1.77, "RPBE": 1.61}, {"member": "Cl", "r²SCAN": 1.94, "PBEsol": 1.95, "RPBE": 1.83}, {"member": "Ti", "r²SCAN": 2.2, "PBEsol": 2.04, "RPBE": 1.96}, {"member": "Nb", "r²SCAN": 2.29, "PBEsol": 2.24, "RPBE": 2.11}, {"member": "Mo's own atoms", "r²SCAN": 0.63, "PBEsol": 0.57, "RPBE": 0.49}, {"member": "Ta", "r²SCAN": 2.24, "PBEsol": 2.21, "RPBE": 2.08}, {"member": "W", "note": "For W as an interstitial, or on a site beside an interstitial Mo atom, at the boundary: in this narrow cell it can travel through its periodic image, by a closed row of displaced atoms or by leaving a part of itself behind, which is no lone defect's route. Such forms, and the hops whose proposed paths do so, were set aside. ", "r²SCAN": 1.74, "PBEsol": 1.67, "RPBE": 1.51}, {"member": "Re", "r²SCAN": 1.96, "PBEsol": 1.92, "RPBE": 1.79}], "agreement": {"margin": 0.05, "all methods": {"on_each_member's_sign": {"agree": 17, "disagree": 0}, "on_each_pair's_order": {"agree": 122, "disagree": 0, "too_close_to_tell": 14}}, "PBEsol against r²SCAN": {"on_each_member's_sign": {"agree": 17, "disagree": 0}, "on_each_pair's_order": {"agree": 123, "disagree": 0, "too_close_to_tell": 13}, "mean_difference": -0.0265, "mean_absolute_difference_as_percent_of_the_mean_size": 4.2, "mean_absolute_difference_in_changes_between_members_as_percent_of_their_mean_size": 15.8}, "RPBE against r²SCAN": {"on_each_member's_sign": {"agree": 17, "disagree": 0}, "on_each_pair's_order": {"agree": 126, "disagree": 0, "too_close_to_tell": 10}, "mean_difference": -0.149, "mean_absolute_difference_as_percent_of_the_mean_size": 9.0, "mean_absolute_difference_in_changes_between_members_as_percent_of_their_mean_size": 15.4}}}, {"quantity": "segregation energy of the lowest state, in eV (negative where it's bound)", "methods_and_checks": ["r²SCAN forms and saddles in the DFT code, from a learned potential's search, with the other methods as single points on those structures, scaled to their own lattices. They're at 0 K, with one defect in a small periodic cell. Each activation energy counts from the lowest state in its own cell, so a boundary that binds the mover can have a higher one than the crystal and still carry more. H, B, C, N and O were made to travel only as interstitials. This sort missed its lab check, of activation energies in metals. Differences between guests in one metal were off by 0.41 eV, or 148% of their measured size. Differences between metals' self-diffusion were off by 0.50 eV, or 54% of their measured size. Most guests' measurements are of the triple product, which includes segregation, and were compared with the route's top over the guest in the perfect crystal. The median of three of our higher-energy boundaries stood for a polycrystal. Each was taken in its easiest direction, though a real polycrystal needs the harder ones too."], "members": [{"member": "H", "r²SCAN": -0.89, "PBEsol": -0.92, "RPBE": -0.84}, {"member": "B", "r²SCAN": -2.94, "PBEsol": -2.9, "RPBE": -2.6}, {"member": "C", "r²SCAN": -2.22, "PBEsol": -2.19, "RPBE": -2.04}, {"member": "N", "r²SCAN": -2.38, "PBEsol": -2.35, "RPBE": -2.21}, {"member": "O", "note": "For O as an interstitial, in the perfect crystal: its path is nearly flat, and in r²SCAN, PBEsol and RPBE the point that the search took for its top lies under its lowest form, so the energies count from that point, and the barrier is the size of their difference.", "r²SCAN": -2.85, "PBEsol": -2.8, "RPBE": -2.6}, {"member": "F", "r²SCAN": -2.93, "PBEsol": -2.8, "RPBE": -2.63}, {"member": "Al", "r²SCAN": -0.59, "PBEsol": -0.43, "RPBE": -0.48}, {"member": "Si", "note": "For Si as an interstitial, or on a site beside an interstitial Mo atom, at the boundary: its highest hop along [1-10] moves 4 atoms at once, by 7.7 Å in all, in a cell only 9.5 Å wide, so its barrier may depend on that width.", "r²SCAN": -1.44, "PBEsol": -1.24, "RPBE": -1.29}, {"member": "P", "note": "For P in place of Mo, with one Mo vacancy, at the boundary: at its highest point in either direction the two sides have sheared by 0.5 Å, which one defect couldn't do to a wide boundary, so that barrier may depend on the cell's width. For P as an interstitial, or on a site beside an interstitial Mo atom, at the boundary: its highest hop along [1-10] moves 5 atoms at once, by 7.5 Å in all, in a cell only 9.5 Å wide, so its barrier may depend on that width.", "r²SCAN": -2.26, "PBEsol": -2.01, "RPBE": -2.05}, {"member": "S", "r²SCAN": -2.63, "PBEsol": -2.32, "RPBE": -2.28}, {"member": "Cl", "r²SCAN": -2.41, "PBEsol": -2.07, "RPBE": -2.11}, {"member": "Ti", "r²SCAN": -0.28, "PBEsol": -0.21, "RPBE": -0.26}, {"member": "Nb", "r²SCAN": -0.49, "PBEsol": -0.44, "RPBE": -0.42}, {"member": "Ta", "r²SCAN": -0.36, "PBEsol": -0.35, "RPBE": -0.34}, {"member": "W", "note": "For W as an interstitial, or on a site beside an interstitial Mo atom, at the boundary: in this narrow cell it can travel through its periodic image, by a closed row of displaced atoms or by leaving a part of itself behind, which is no lone defect's route. Such forms, and the hops whose proposed paths do so, were set aside. ", "r²SCAN": 0.01, "PBEsol": 0.0, "RPBE": 0.01}, {"member": "Re", "r²SCAN": -0.51, "PBEsol": -0.48, "RPBE": -0.49}], "agreement": {"margin": 0.05, "all methods": {"on_each_member's_sign": {"agree": 15, "disagree": 0, "too_close_to_tell": 1}, "on_each_pair's_order": {"agree": 110, "disagree": 1, "too_close_to_tell": 9}}, "PBEsol against r²SCAN": {"on_each_member's_sign": {"agree": 15, "disagree": 0, "too_close_to_tell": 1}, "on_each_pair's_order": {"agree": 111, "disagree": 1, "too_close_to_tell": 8}, "mean_difference": 0.104, "mean_absolute_difference_as_percent_of_the_mean_size": 6.9, "mean_absolute_difference_in_changes_between_members_as_percent_of_their_mean_size": 10.1}, "RPBE against r²SCAN": {"on_each_member's_sign": {"agree": 15, "disagree": 0, "too_close_to_tell": 1}, "on_each_pair's_order": {"agree": 113, "disagree": 0, "too_close_to_tell": 7}, "mean_difference": 0.159, "mean_absolute_difference_as_percent_of_the_mean_size": 10.1, "mean_absolute_difference_in_changes_between_members_as_percent_of_their_mean_size": 11.4}}}, {"quantity": "activation energy in the easiest direction less the perfect crystal's, in eV", "methods_and_checks": ["r²SCAN forms and saddles in the DFT code, from a learned potential's search, with the other methods as single points on those structures, scaled to their own lattices. They're at 0 K, with one defect in a small periodic cell. Each activation energy counts from the lowest state in its own cell, so a boundary that binds the mover can have a higher one than the crystal and still carry more. H, B, C, N and O were made to travel only as interstitials. This sort missed its lab check, of activation energies in metals. Differences between guests in one metal were off by 0.41 eV, or 148% of their measured size. Differences between metals' self-diffusion were off by 0.50 eV, or 54% of their measured size. Most guests' measurements are of the triple product, which includes segregation, and were compared with the route's top over the guest in the perfect crystal. The median of three of our higher-energy boundaries stood for a polycrystal. Each was taken in its easiest direction, though a real polycrystal needs the harder ones too."], "members": [{"member": "H", "r²SCAN": 0.34, "PBEsol": 0.38, "RPBE": 0.34}, {"member": "B", "r²SCAN": 0.24, "PBEsol": 0.27, "RPBE": 0.18}, {"member": "C", "r²SCAN": 0.05, "PBEsol": 0.15, "RPBE": 0.07}, {"member": "N", "r²SCAN": 0.45, "PBEsol": 0.5, "RPBE": 0.46}, {"member": "O", "note": "For O as an interstitial, in the perfect crystal: its path is nearly flat, and in r²SCAN, PBEsol and RPBE the point that the search took for its top lies under its lowest form, so the energies count from that point, and the barrier is the size of their difference.", "r²SCAN": 1.36, "PBEsol": 1.4, "RPBE": 1.22}, {"member": "F", "r²SCAN": 0.88, "PBEsol": 0.88, "RPBE": 0.71}, {"member": "Al", "r²SCAN": -2.49, "PBEsol": -2.46, "RPBE": -2.24}, {"member": "Si", "note": "For Si as an interstitial, or on a site beside an interstitial Mo atom, at the boundary: its highest hop along [1-10] moves 4 atoms at once, by 7.7 Å in all, in a cell only 9.5 Å wide, so its barrier may depend on that width.", "r²SCAN": -2.11, "PBEsol": -2.05, "RPBE": -1.91}, {"member": "P", "note": "For P in place of Mo, with one Mo vacancy, at the boundary: at its highest point in either direction the two sides have sheared by 0.5 Å, which one defect couldn't do to a wide boundary, so that barrier may depend on the cell's width. For P as an interstitial, or on a site beside an interstitial Mo atom, at the boundary: its highest hop along [1-10] moves 5 atoms at once, by 7.5 Å in all, in a cell only 9.5 Å wide, so its barrier may depend on that width.", "r²SCAN": -2.2, "PBEsol": -2.16, "RPBE": -2.02}, {"member": "S", "r²SCAN": -1.08, "PBEsol": -1.34, "RPBE": -1.14}, {"member": "Cl", "r²SCAN": -1.13, "PBEsol": -1.22, "RPBE": -1.17}, {"member": "Ti", "r²SCAN": -2.36, "PBEsol": -2.35, "RPBE": -2.13}, {"member": "Nb", "r²SCAN": -2.15, "PBEsol": -2.02, "RPBE": -1.87}, {"member": "Mo's own atoms", "r²SCAN": -3.79, "PBEsol": -3.66, "RPBE": -3.46}, {"member": "Ta", "r²SCAN": -2.25, "PBEsol": -2.08, "RPBE": -1.93}, {"member": "W", "note": "For W as an interstitial, or on a site beside an interstitial Mo atom, at the boundary: in this narrow cell it can travel through its periodic image, by a closed row of displaced atoms or by leaving a part of itself behind, which is no lone defect's route. Such forms, and the hops whose proposed paths do so, were set aside. ", "r²SCAN": -2.98, "PBEsol": -2.81, "RPBE": -2.7}, {"member": "Re", "r²SCAN": -2.61, "PBEsol": -2.4, "RPBE": -2.26}], "agreement": {"margin": 0.05, "all methods": {"on_each_member's_sign": {"agree": 16, "disagree": 0, "too_close_to_tell": 1}, "on_each_pair's_order": {"agree": 129, "disagree": 1, "too_close_to_tell": 6}}, "PBEsol against r²SCAN": {"on_each_member's_sign": {"agree": 16, "disagree": 0, "too_close_to_tell": 1}, "on_each_pair's_order": {"agree": 129, "disagree": 1, "too_close_to_tell": 6}, "mean_difference": 0.0506, "mean_absolute_difference_as_percent_of_the_mean_size": 5.5, "mean_absolute_difference_in_changes_between_members_as_percent_of_their_mean_size": 6.5}, "RPBE against r²SCAN": {"on_each_member's_sign": {"agree": 16, "disagree": 0, "too_close_to_tell": 1}, "on_each_pair's_order": {"agree": 130, "disagree": 0, "too_close_to_tell": 6}, "mean_difference": 0.116, "mean_absolute_difference_as_percent_of_the_mean_size": 10.3, "mean_absolute_difference_in_changes_between_members_as_percent_of_their_mean_size": 11.6}}}, {"quantity": "activation energy of that mover's dilute flux in the easiest direction less the perfect crystal's, in eV (with the segregation energy counted)", "methods_and_checks": ["r²SCAN forms and saddles in the DFT code, from a learned potential's search, with the other methods as single points on those structures, scaled to their own lattices. They're at 0 K, with one defect in a small periodic cell. Each activation energy counts from the lowest state in its own cell, so a boundary that binds the mover can have a higher one than the crystal and still carry more. H, B, C, N and O were made to travel only as interstitials. This sort missed its lab check, of activation energies in metals. Differences between guests in one metal were off by 0.41 eV, or 148% of their measured size. Differences between metals' self-diffusion were off by 0.50 eV, or 54% of their measured size. Most guests' measurements are of the triple product, which includes segregation, and were compared with the route's top over the guest in the perfect crystal. The median of three of our higher-energy boundaries stood for a polycrystal. Each was taken in its easiest direction, though a real polycrystal needs the harder ones too."], "members": [{"member": "H", "r²SCAN": -0.55, "PBEsol": -0.55, "RPBE": -0.5}, {"member": "B", "r²SCAN": -2.7, "PBEsol": -2.64, "RPBE": -2.42}, {"member": "C", "r²SCAN": -2.17, "PBEsol": -2.04, "RPBE": -1.97}, {"member": "N", "r²SCAN": -1.93, "PBEsol": -1.85, "RPBE": -1.75}, {"member": "O", "note": "For O as an interstitial, in the perfect crystal: its path is nearly flat, and in r²SCAN, PBEsol and RPBE the point that the search took for its top lies under its lowest form, so the energies count from that point, and the barrier is the size of their difference.", "r²SCAN": -1.48, "PBEsol": -1.4, "RPBE": -1.38}, {"member": "F", "r²SCAN": -2.05, "PBEsol": -1.91, "RPBE": -1.92}, {"member": "Al", "r²SCAN": -3.09, "PBEsol": -2.9, "RPBE": -2.73}, {"member": "Si", "note": "For Si as an interstitial, or on a site beside an interstitial Mo atom, at the boundary: its highest hop along [1-10] moves 4 atoms at once, by 7.7 Å in all, in a cell only 9.5 Å wide, so its barrier may depend on that width.", "r²SCAN": -3.54, "PBEsol": -3.28, "RPBE": -3.2}, {"member": "P", "note": "For P in place of Mo, with one Mo vacancy, at the boundary: at its highest point in either direction the two sides have sheared by 0.5 Å, which one defect couldn't do to a wide boundary, so that barrier may depend on the cell's width. For P as an interstitial, or on a site beside an interstitial Mo atom, at the boundary: its highest hop along [1-10] moves 5 atoms at once, by 7.5 Å in all, in a cell only 9.5 Å wide, so its barrier may depend on that width.", "r²SCAN": -4.47, "PBEsol": -4.17, "RPBE": -4.07}, {"member": "S", "r²SCAN": -3.72, "PBEsol": -3.66, "RPBE": -3.42}, {"member": "Cl", "r²SCAN": -3.54, "PBEsol": -3.28, "RPBE": -3.28}, {"member": "Ti", "r²SCAN": -2.64, "PBEsol": -2.56, "RPBE": -2.4}, {"member": "Nb", "r²SCAN": -2.64, "PBEsol": -2.46, "RPBE": -2.3}, {"member": "Ta", "r²SCAN": -2.61, "PBEsol": -2.44, "RPBE": -2.27}, {"member": "W", "note": "For W as an interstitial, or on a site beside an interstitial Mo atom, at the boundary: in this narrow cell it can travel through its periodic image, by a closed row of displaced atoms or by leaving a part of itself behind, which is no lone defect's route. Such forms, and the hops whose proposed paths do so, were set aside. ", "r²SCAN": -2.97, "PBEsol": -2.8, "RPBE": -2.69}, {"member": "Re", "r²SCAN": -3.12, "PBEsol": -2.88, "RPBE": -2.74}], "agreement": {"margin": 0.05, "all methods": {"on_each_member's_sign": {"agree": 16, "disagree": 0}, "on_each_pair's_order": {"agree": 111, "disagree": 0, "too_close_to_tell": 9}}, "PBEsol against r²SCAN": {"on_each_member's_sign": {"agree": 16, "disagree": 0}, "on_each_pair's_order": {"agree": 115, "disagree": 0, "too_close_to_tell": 5}, "mean_difference": 0.15, "mean_absolute_difference_as_percent_of_the_mean_size": 5.6, "mean_absolute_difference_in_changes_between_members_as_percent_of_their_mean_size": 9.4}, "RPBE against r²SCAN": {"on_each_member's_sign": {"agree": 16, "disagree": 0}, "on_each_pair's_order": {"agree": 111, "disagree": 0, "too_close_to_tell": 9}, "mean_difference": 0.261, "mean_absolute_difference_as_percent_of_the_mean_size": 9.7, "mean_absolute_difference_in_changes_between_members_as_percent_of_their_mean_size": 11.2}}}]}